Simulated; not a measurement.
{"formula": "Zr6CBr12", "space_group": "R-3", "property": "band gap", "method": {"name": "HSE06, without phonons or spin–orbit coupling, but for the values that name the coupling", "program": "dft", "known_error": "In our tests on 27 semiconductors to which it gave under 1 eV, HSE06 missed the measured gap by 0.2 eV on average."}, "notes": ["HSE06's band edges were sought on its k-mesh, at points where the ground state's bands lie at or near their edges, and where its own levels pointed to a narrower gap. So a place that symmetry doesn't fix is usually taken from those bands, and is only rough.", "Coordinates of k are in the reciprocal axes of the conventional cell."], "values": {"band_gap_eV": 0.83, "gap_type": "indirect", "valence_top_at": "near k = (0, 1, 0.04)", "conduction_bottom_at": "zone-boundary point k = (0.5, 0, 0.5)", "least_direct_gap_eV": 0.9, "least_direct_gap_at": "zone-boundary point k = (0.5, 0.5, 0)", "band_gap_with_spin_orbit_eV": 0.83}, "structure": {"cell": {"a": 13.591, "c": 9.318}, "sites": [["Zr", "18f", 0.0423, 0.1503, 0.8609], ["C", "3a", 0, 0, 0], ["Br", "18f", 0.0199, 0.585, 0.665], ["Br", "18f", 0.0506, 0.1782, 0.3274]], "relaxed_in": "r²SCAN+rVV10", "starting_structure": "a guess, made by putting other elements into another crystal's structure, and relaxing or resizing it with learned potentials"}, "ground_state": {"method": "r²SCAN+rVV10", "program": "dft", "energy_above_hull_meV_per_atom": 28, "band_gap_eV": 0.5, "magnetic_order": "none"}, "notes_on_the_results": {"notes": ["Spin–orbit coupling doesn't change the gap in r²SCAN on this structure, and so is taken not to change HSE06's."]}, "run_times": {"this_property": ["HSE06 single point with band energies (19 atoms, 28 k-points, bands at 3 k-points): 52 s on 16 vCPUs (Intel Xeon).", "r²SCAN single point (19 atoms, 3×3×3 k-mesh): 7 s on 4 vCPUs (AMD EPYC).", "r²SCAN single point (19 atoms, 100 k-points): 10 s on 16 vCPUs (Intel Xeon).", "r²SCAN single point with band energies, 2 runs (19 atoms, 54 k-points): 10 s (bands at 22 k-points) and 15 s (bands at 46 k-points) on 16 vCPUs (Intel Xeon).", "r²SCAN+SOC single point with band energies (19 atoms, 28 k-points, with a search for the band edges over many further k-points): 34 s on 16 vCPUs (AMD EPYC).", "Together these used 33 vCPU-minutes.", "Of these, the runs added for a study of the band edges with spin–orbit coupling (methods run: r²SCAN, r²SCAN+SOC) used 19 vCPU-minutes.", "A calculation may also rest on runs that weren't added for it."]}}